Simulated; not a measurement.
{"formula": "KCa3RhO6", "space_group": "R-3c", "property": "magnetic ground state among collinear orders", "method": {"name": "r²SCAN", "program": "dft", "known_error": "On insulators without a U in our tests, it told rightly whether a magnet has a net moment or is an antiferromagnet in 124 of 135, missed measured ordered moments by 0.4 μB on average, and gave an order to 9 of 22 that really have none. Its competing phases and elements may have used any of our builds. Put on one zero, their energies agreed within 0.13 meV per atom in nine of ten, but about one magnetic run in fifty ended in another state."}, "notes": ["The moments are spins alone, and a site's is that within a sphere whose radius is about 0.4 of its atom's shortest bond. That holds only a third to three quarters of a 4d or 5d ion's spin."], "caution": "Some of these results are doubtful; see the notes after them.", "values": {"magnetic_order": "antiferromagnetic", "kind_of_order_is_decided_in_this_method": true, "net_moment_μB_per_formula_unit": 0.0, "site_moments_μB": {"Rh": [0.9, -0.9], "O": [0.1, -0.1]}, "list_of_orders": [{"order": "the ground state's order (spins opposed in all of the Rh–Rh pairs at 5.63 Å and none at 6.61 Å)", "energy_meV_per_magnetic_atom": -2.5}, {"order": "parallel spins", "energy_meV_per_magnetic_atom": 0}, {"order": "spins opposed in 2/3 of the Rh–Rh pairs at 5.63 Å and 2/3 at 6.61 Å", "energy_meV_per_magnetic_atom": 2.2}, {"order": "spins opposed in 1/3 of the Rh–Rh pairs at 5.63 Å and 2/3 at 6.61 Å", "energy_meV_per_magnetic_atom": 5.1}]}, "structure": {"cell": {"a": 9.143, "c": 11.927}, "sites": [["K", "6a", 0, 0, 0.25], ["Ca", "18e", 0.3648, 0, 0.25], ["Rh", "6b", 0, 0, 0], ["O", "36f", 0.0379, 0.1986, 0.4102]], "relaxed_in": "r²SCAN", "starting_structure": "a guess, made by putting other elements into a known structure and scaling its cell"}, "ground_state": {"method": "r²SCAN", "program": "dft", "energy_above_hull_meV_per_atom": 72}, "notes_on_the_results": {"notes": ["By their coarse meshes of k-points, the list's energies can be several meV off.", "Spins are opposed in all of the Rh–Rh pairs at 5.64 Å and in all at 5.96 Å. The spins form alternating (101) layers, 3.3 Å apart.", "This is the lowest state found from nine collinear starts. The list's distances and energies, per Rh, are from rougher runs with fewer k-points, on the structure relaxed from parallel spins. With the two compared states relaxed and with the full k-points, this state lies 4.9 meV per Rh below parallel spins. The list leaves out further states, from +5.7 up.", "Without a U, the gap in r²SCAN of a compound with moments on an open d shell can be several times too narrow.", "The ground state leaves out spin–orbit coupling, which is strong on Rh, and can change or remove the moments, and with them the order and any gap."]}}